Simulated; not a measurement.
{"series": "Adsorption of water and the alcohols, ROH, on bare monoclinic ZrO₂(-111), beyond DFT", "what_changes": "the group R", "about": "These values are gathered from the members' own records, and the series may have further members that aren't given here. A pair of members is compared in the methods that have both. The methods disagree on it if two put it in opposite orders, each by more than any stated margin, and it's otherwise too close to tell if one is within that margin. Signs are counted likewise. A percentage is null where the mean size is within the margin. Agreement between methods doesn't show that they're right.", "quantities": [{"quantity": "adsorption energy, in eV", "methods_and_checks": ["Plane-wave PAW DFT, with one adsorbate in a periodic slab's cell. A learned potential proposed the poses, r²SCAN+rVV10 relaxed the best, and the other functionals took its lowest structure, which they relaxed again on metals and left as it was elsewhere, so another form may be lower in them. Each value is for the lowest structure found in which the adsorbate stays whole, counted from the clean slab and the free adsorbate, and is negative for binding. A member that reacted in every start, or in effect in its lowest structure, is missing. Reactions weren't searched for and no barrier was calculated, so a member with no remark on a lower product may be only metastable too. Members can also differ in their cell, as each one's coverage shows, and unlike surfaces in their slab's thickness and in how fully they're ended. The methods beyond DFT are single points on r²SCAN+rVV10's structures. The RPA takes the whole slab and PBEsol's orbitals, and rSE adds renormalised single excitations. A CCSD(T)-corrected value is RPA+rSE's on the slab, or failing that r²SCAN+rVV10's, plus CCSD(T)'s difference from it on a capped cluster."], "members": [{"member": "H2O", "note": "0.8 per nm²; O bonded to the surface's Zr at 2.26 Å, hydrogen-bonded; the search also met a lower product of a reaction, at -1.52 eV in r²SCAN+rVV10; in RPA+rSE its class is unchecked against measurements", "RPA+rSE": -1.28, "RPA": -1.14, "r²SCAN+rVV10": -1.34, "rev-vdW-DF2": -1.18, "RPBE-D3": -1.02, "HSE06-D3": -1.27, "ωB97M-V": -1.31}, {"member": "MeOH", "note": "0.8 per nm²; O bonded to the surface's Zr at 2.26 Å, hydrogen-bonded; in RPA+rSE its class is unchecked against measurements", "RPA+rSE": -1.41, "RPA": -1.24, "r²SCAN+rVV10": -1.44, "rev-vdW-DF2": -1.28, "RPBE-D3": -1.11, "HSE06-D3": -1.4, "ωB97M-V": -1.43}, {"member": "EtOH", "note": "0.8 per nm²; O bonded to the surface's Zr at 2.25 Å, hydrogen-bonded; in RPA+rSE its class is unchecked against measurements", "RPA+rSE": -1.48, "RPA": -1.29, "r²SCAN+rVV10": -1.5, "rev-vdW-DF2": -1.34, "RPBE-D3": -1.19, "HSE06-D3": -1.5, "ωB97M-V": -1.51}], "agreement": {"margin": 0.05, "all methods": {"on_each_member's_sign": {"agree": 3, "disagree": 0}, "on_each_pair's_order": {"agree": 2, "disagree": 0, "too_close_to_tell": 1}}, "RPA against RPA+rSE": {"on_each_member's_sign": {"agree": 3, "disagree": 0}, "on_each_pair's_order": {"agree": 2, "disagree": 0, "too_close_to_tell": 1}, "mean_difference": 0.167, "mean_absolute_difference_as_percent_of_the_mean_size": 12.0, "mean_absolute_difference_in_changes_between_members_as_percent_of_their_mean_size": 25.0}, "r²SCAN+rVV10 against RPA+rSE": {"on_each_member's_sign": {"agree": 3, "disagree": 0}, "on_each_pair's_order": {"agree": 3, "disagree": 0}, "mean_difference": -0.0367, "mean_absolute_difference_as_percent_of_the_mean_size": 2.6, "mean_absolute_difference_in_changes_between_members_as_percent_of_their_mean_size": 20.0}, "rev-vdW-DF2 against RPA+rSE": {"on_each_member's_sign": {"agree": 3, "disagree": 0}, "on_each_pair's_order": {"agree": 3, "disagree": 0}, "mean_difference": 0.123, "mean_absolute_difference_as_percent_of_the_mean_size": 8.9, "mean_absolute_difference_in_changes_between_members_as_percent_of_their_mean_size": 20.0}, "RPBE-D3 against RPA+rSE": {"on_each_member's_sign": {"agree": 3, "disagree": 0}, "on_each_pair's_order": {"agree": 3, "disagree": 0}, "mean_difference": 0.283, "mean_absolute_difference_as_percent_of_the_mean_size": 20.4, "mean_absolute_difference_in_changes_between_members_as_percent_of_their_mean_size": 20.0}, "HSE06-D3 against RPA+rSE": {"on_each_member's_sign": {"agree": 3, "disagree": 0}, "on_each_pair's_order": {"agree": 3, "disagree": 0}, "mean_difference": 0.0, "mean_absolute_difference_as_percent_of_the_mean_size": 1.0, "mean_absolute_difference_in_changes_between_members_as_percent_of_their_mean_size": 15.0}, "ωB97M-V against RPA+rSE": {"on_each_member's_sign": {"agree": 3, "disagree": 0}, "on_each_pair's_order": {"agree": 3, "disagree": 0}, "mean_difference": -0.0267, "mean_absolute_difference_as_percent_of_the_mean_size": 1.9, "mean_absolute_difference_in_changes_between_members_as_percent_of_their_mean_size": 5.0}}}]}